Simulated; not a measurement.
{"material": "P-4m2 AlGaAs₂(100) [zincblende (110)] on Cmc2₁ BaMgF₄(010)", "family": "junctions of semiconductors and insulators", "design": {"substrate": "BaMgF4", "film": "AlGaAs2", "fit": 1}, "method": "One abrupt interface between two stoichiometric slabs in vacuum, at 0 K, with the film strained to the substrate. Indices are on the axes of each space group's standard setting. Each crystal was relaxed beforehand in r²SCAN+rVV10 in VASP. The learned potential PET-MAD ranked its faces and endings, and with D3 chose the arrangement, and but for magnetic metals and some other magnets set the film's thinning and inner displacements and each slab's far face, which DFT holds as they are. r²SCAN+rVV10 in our DFT code (PAW, 480 eV, dipole correction) relaxed up to 6 Å on each side of the interface, and the same atoms of each slab alone, for up to three pairs of endings. The values are those of the pair with the highest work of separation less the cost of its two cuts, which is the potential's less what the bare slabs gain in DFT. Band edges are those of the unstrained bulk crystals in HSE06, plus any spin–orbit shift from r²SCAN in VASP, lined up by the atoms' potentials in each slab's middle, and followed to the interface along any field there.", "check_against_measurements": {"summary": "The valence offsets were compared with published measurements on 103 pairs, whatever face was measured, and the conduction offsets on 40, many of them derived from measured gaps. They were 0.91 and 0.93 eV off (root mean square). Half of the valence offsets were within 0.38 eV, but 19 missed by over 1 eV, and the worst by 3.9 eV. Sorted afterwards, those with a face that is said to be made neutral by a partly filled plane, or with a warning of a field, did no better than predicting no change, and those with a gap of over 6 eV were about 1.2 eV off. The work and the dipole are unchecked. About a fifth of the library was added after this comparison: most of its magnets, ordered alloys and semimetals, every crystal of over 24 atoms, and those with Pr, Nd or a noble gas.", "properties": {"valence offset": {"bar": "missed, with a mean error in a change of 0.92 eV, against a bar of 0.35 and 1.76 for predicting no change", "least_change_taken_as_resolved": "0.95 eV"}, "conduction offset": {"bar": "missed, with a mean error in a change of 0.70 eV, against a bar of 0.35 and 1.42 for predicting no change", "least_change_taken_as_resolved": "0.95 eV"}}}, "known_limit": "Our DFT code often warns that a k-mesh, which is shifted off Γ, lacks the crystal's symmetry. For 107 bulk crystals with that warning, the HSE06 gaps were within 0.1 eV of VASP's. Its effect on the slabs is untested.", "warnings": ["Under this face, AlGaAs₂'s ordered cell has planes with unlike shares of Ga and Al, where a random alloy's are alike. So its bare levels and the values belong to this ordering and ending, and needn't be the alloy's.", "AlGaAs₂ is a small ordered cell, which stands for a crystal whose mixed atoms are usually disordered. Its gap and band edges may differ from a random one's by a few tenths of an eV.", "Nothing tests how far the two crystals would react in time, or whether this interface could be grown. Other faces, endings or oxygen contents can give very different values."], "substrate": {"formula": "BaMgF4", "space_group": "Cmc2_1", "lattice_lengths_A": [4.108, 14.245, 5.765], "face": "(010)", "cells_in_the_ending": 1, "outer_planes_before_relaxing": "F, F at 0.4 Å, Ba at 0.7 Å, MgF at 1.6 Å", "on_the_relaxed_bare_face": "each element's outermost atom lies at a depth of 0.0 Å for F, 0.9 Å for Ba and 1.4 Å for Mg", "hse06_gap_eV": 9.46, "r2scan_rvv10_gap_without_spin_orbit_coupling_eV": 8.11, "spin_orbit_coupling_included": true, "bare_ionisation_energy_eV": 10.18, "bare_electron_affinity_eV": 0.71}, "film": {"formula": "AlGaAs2", "space_group": "P-4m2", "lattice_lengths_A": [3.996, 3.996, 5.672], "face": "(100)", "cells_in_the_ending": 1, "outer_planes_before_relaxing": "AlAs, GaAs at 2.0 Å", "on_the_relaxed_bare_face": "each element's outermost atom lies at a depth of 0.0 Å for As, 0.6 Å for Al and 2.1 Å for Ga", "note": "The lattice lengths are the unstrained crystal's, and the bare levels the strained film's.", "hse06_gap_eV": 1.75, "r2scan_rvv10_gap_without_spin_orbit_coupling_eV": 1.46, "spin_orbit_coupling_included": true, "bare_ionisation_energy_eV": 5.49, "bare_electron_affinity_eV": 3.74}, "fit": "1 cell of AlGaAs₂(100) on 1 of BaMgF₄(010), with [010] along [100], in 23.7 Å² and 60 atoms; the film is strained by +2.8% and +1.6% in the plane and −1.0% along its normal", "values": {"valence_offset_eV": 6.46, "conduction_offset_eV": -1.25, "work_of_separation_J_per_m2": 0.93, "shortest_distance_across_A": 1.89, "interface_dipole_eV": 1.77, "alignment": "straddling (type I), with the lower conduction edge in AlGaAs₂ and the higher valence edge in AlGaAs₂"}, "standard_errors": {}, "definitions": {"valence_offset_eV": "The film's valence edge less the substrate's.", "conduction_offset_eV": "The film's conduction edge less the substrate's.", "work_of_separation_J_per_m2": "The energy to part the interface into two relaxed slabs, with the film still strained.", "shortest_distance_across_A": "The shortest distance between an atom of the substrate and one of the film.", "interface_dipole_eV": "How far joining raises the film's levels against the substrate's, from where a common vacuum level puts them."}, "search": ["the learned potential PET-MAD, with D3's dispersion, relaxed 32 placings of 2 pairs of endings, and has a work of separation of 0.97 J/m² for this one", "BaMgF₄ ends, before relaxing and in one cell of its face, in F, F at 0.4 Å, Ba at 0.7 Å, MgF at 1.6 Å", "AlGaAs₂ ends, before relaxing and in one cell of its face, in AlAs, GaAs at 2.0 Å", "AlGaAs₂'s indices are on its ordered cell's axes, and its (100) is the (110) face of its parent zincblende"], "other_endings": ["in the same DFT with AlGaAs₂ ending in GaAs, AlAs at 2.0 Å, which ranks 0.33 J/m² behind: valence offset +5.70 eV, conduction offset −2.01 eV, dipole +1.13 eV and work of separation 0.60 J/m², with a bare ionisation energy of 5.61 eV for AlGaAs₂ and Ga–F nearest across (its joined cell's furthest atom, of Ga, moved 0.38 Å)"], "bonding": "shortest distance across 1.89 Å (Al–F, the film's atom first); contacts within 1.17 times their covalent radii and 0.7 Å of both atoms' shortest: Al–F 4.2 per nm² at 1.89 Å, As–Ba 4.2 per nm² at 3.26 Å", "structure": {"cell_A": [[4.108, 0.0, 0.0], [0.0, 5.765, 0.0], [0.0, 0.0, 57.6]], "symbols": "F F Ba Mg F F F F Mg Ba F F F F Ba Mg F F F F Mg Ba F F F F Ba Mg F F F F Mg Ba F F Ga As Al As Ga As Al As Ga As Al As Ga As Al As Ga As Al As Ga As Al As", "substrate_atoms": 36, "positions_from_the_learned_potential_A": [[2.05, 4.31, 6.97], [2.05, 1.43, 7.34], [4.11, 2.89, 7.83], [2.06, 5.61, 8.41], [4.11, 5.57, 8.58], [2.05, 3.89, 9.49], [2.05, 0.96, 10.04], [0.0, 2.66, 10.87], [2.06, 2.69, 11.01], [0.0, 5.75, 11.84], [2.05, 4.2, 12.2], [2.05, 1.51, 12.57], [0.0, 4.4, 14.09], [4.11, 1.32, 14.46], [2.05, 2.87, 14.82], [0.0, 5.57, 15.64], [2.05, 5.54, 15.77], [0.0, 3.82, 16.57], [0.0, 0.94, 17.21], [2.05, 2.66, 18.01], [0.0, 2.69, 18.14], [2.05, 5.75, 18.96], [0.0, 4.2, 19.32], [4.11, 1.51, 19.69], [2.05, 4.4, 21.21], [2.05, 1.32, 21.58], [4.11, 2.89, 21.85], [2.05, 5.57, 22.78], [4.11, 5.55, 22.96], [2.05, 3.75, 23.64], [2.05, 0.92, 24.44], [4.11, 2.61, 25.24], [2.05, 2.71, 25.27], [4.11, 5.74, 26.06], [2.05, 4.35, 26.19], [2.05, 1.65, 27.12], [4.1, 5.52, 49.96], [2.05, 0.91, 50.63], [2.05, 2.21, 48.54], [4.11, 3.62, 48.44], [4.11, 5.12, 46.46], [2.05, 0.79, 46.49], [2.05, 2.22, 44.5], [4.1, 3.63, 44.5], [4.1, 5.1, 42.52], [2.05, 0.77, 42.52], [2.05, 2.22, 40.54], [4.1, 3.63, 40.54], [4.1, 5.1, 38.57], [2.05, 0.77, 38.57], [2.05, 2.22, 36.59], [4.1, 3.63, 36.59], [4.1, 5.1, 34.61], [2.05, 0.77, 34.61], [2.05, 2.22, 32.61], [4.1, 3.63, 32.66], [4.1, 5.1, 30.68], [2.05, 0.75, 30.63], [2.05, 2.43, 28.82], [0.0, 3.72, 28.69]], "relaxed_positions_A": [[2.05, 4.31, 6.97], [2.05, 1.43, 7.34], [4.11, 2.89, 7.83], [2.06, 5.61, 8.41], [4.11, 5.57, 8.58], [2.05, 3.89, 9.49], [2.05, 0.96, 10.04], [0.0, 2.66, 10.87], [2.06, 2.69, 11.01], [0.0, 5.75, 11.84], [2.05, 4.2, 12.2], [2.05, 1.51, 12.57], [0.0, 4.4, 14.09], [4.11, 1.32, 14.46], [2.05, 2.87, 14.82], [0.0, 5.57, 15.64], [2.05, 5.54, 15.77], [0.0, 3.82, 16.57], [0.0, 0.94, 17.21], [2.05, 2.66, 18.01], [0.0, 2.69, 18.14], [2.05, 5.75, 18.96], [0.0, 4.2, 19.32], [4.11, 1.51, 19.69], [2.05, 4.4, 21.21], [2.05, 1.32, 21.58], [4.11, 2.88, 21.91], [2.05, 5.57, 22.8], [4.11, 5.55, 22.94], [2.05, 3.73, 23.61], [2.05, 0.93, 24.43], [4.11, 2.63, 25.18], [2.05, 2.72, 25.27], [4.11, 5.78, 26.12], [2.05, 4.4, 26.12], [2.05, 1.67, 27.09], [4.11, 5.52, 49.95], [2.05, 0.91, 50.62], [2.06, 2.21, 48.53], [4.11, 3.62, 48.43], [4.11, 5.11, 46.45], [2.06, 0.79, 46.48], [2.05, 2.22, 44.49], [4.11, 3.63, 44.49], [4.1, 5.1, 42.51], [2.05, 0.77, 42.51], [2.05, 2.22, 40.53], [4.11, 3.63, 40.53], [4.1, 5.1, 38.55], [2.05, 0.77, 38.55], [2.05, 2.22, 36.58], [4.11, 3.63, 36.58], [4.1, 5.1, 34.6], [2.05, 0.77, 34.6], [2.05, 2.23, 32.6], [4.11, 3.64, 32.63], [4.11, 5.1, 30.66], [2.05, 0.75, 30.6], [2.05, 2.44, 28.81], [-0.0, 3.73, 28.66]], "largest_force_eV_per_A": 0.056}, "run_times": ["structure search with the learned potential PET-MAD and D3 (60 atoms): 150 s on 16 vCPUs (AMD EPYC).", "r²SCAN+rVV10 potentials and edges of a bulk crystal in our DFT code, 2 runs (4 to 12 atoms): 6 to 7 s each on 16 vCPUs (AMD EPYC, Intel Xeon).", "HSE06 band edges of a bulk crystal in our DFT code, 2 runs (4 to 12 atoms): 9 to 13 s each on 16 vCPUs (AMD EPYC).", "r²SCAN+rVV10 relaxation of a slab in our DFT code, 5 runs (24 to 60 atoms): 29 to 211 s each on 16 vCPUs (AMD EPYC, Intel Xeon).", "r²SCAN+rVV10 single point of a slab in our DFT code, 5 runs (24 to 60 atoms): 20 to 71 s each on 16 vCPUs (AMD EPYC, Intel Xeon)."]}